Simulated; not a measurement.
{"subject": "Diffusion of the Mo vacancy along the (112)[1-10] symmetric tilt boundary of MoSi2 (C11b)", "series": ["Vacancies, alone or with a guest, diffusing along the (112)[1-10] symmetric tilt boundary of MoSi2 (C11b), in which the moving element changes", "Diffusion of the Mo vacancy along grain boundaries of MoSi2 (C11b), in which the boundary changes"], "method": "Plane-wave PAW r²SCAN, at a cutoff of 450 eV, with no spin–orbit coupling, zero-point energy, tunnelling or entropy. The periodic cell has 168 sites and one defect, 9.1 Å from its images. Its size is fixed, as are the atoms at its second boundary, 14.1 Å away. The perfect crystal's cell has 81 sites, and meshes that are about as dense. The perfect crystal's lowest form was also relaxed in r²SCAN in a cell of 432 sites. That changes its lowest energy by +0.00 eV in r²SCAN, +0.00 eV in PBEsol and +0.00 eV in RPBE, and the segregation energies count from there. The perfect crystal's barriers are still the smaller cell's. A learned potential proposed the defect's forms and the hops between them, some of several atoms at once, within about 4.5 Å of the boundary. An optimiser of ours then relaxed on r²SCAN's forces the forms that might be lowest, and the forms and saddles of the lowest routes, aiming at 0.03 eV/Å, on 5 k-points and with a Gaussian smearing of 0.25 eV. Those runs had no spin. Hops in which atoms pass from site to site in a ring round the cell, or that take an antisite about half its width from the rest of the defect, were left out. Each relaxed hop was traced from end to end, in steps that move no atom by more than about 1 Å, so a short one may have no points but its ends and its top. No frequencies were calculated. Each energy is a single point on 24 k-points, with a search for lower electronic states, extrapolated from a smearing of 0.15 eV. There the program solves a few k-points and interpolates to the rest, and the search's trials take a coarser mesh. The other methods are such single points on r²SCAN's deciding structures, on 24 k-points, scaled to their own volume of MoSi2: PBEsol (300 eV, lengths × 0.9978) and RPBE (300 eV, lengths × 1.0101). Lengths, charges and moments are r²SCAN's. A route is a chain of hops that carries the defect on without end, at least partly along the named direction, and its migration barrier is its highest point over that defect's lowest form. Either element could hop into the vacancy, making antisites near it (up to three in the search's starts), so the defect is any such group that lacks one Mo atom, and it travels whole. Routes that need a second vacancy are left out. The clean boundary has the crystal's composition, and a strongly bound defect may mean that a real one doesn't. Each migration barrier counts from the lowest state in its own cell, so where the boundary binds the mover it can have a higher one than the crystal and still carry more.", "known_errors": "In random cases without a gap, a second search, twice as hard and on another potential, changed the easiest direction's value by 0.03 eV on average (2% of the mean value), and by over 0.1 eV in 4 of 32, and the other direction's by 0.02 eV on average (1% of the mean value), and by over 0.1 eV in 3 of 32. In tests, mostly of metals' grain boundaries, a new search in a cell of about twice the area changed the easiest direction's value by 0.15 eV on average (8% of the mean value), and by over 0.1 eV in 7 of 12, and the other direction's by 0.13 eV on average (6% of the mean value), and by over 0.1 eV in 3 of 11. One ordered boundary or interface at 0 K isn't a real one, which is more disordered and has many routes. In MoSi2 and WSi2 a defect's energy can converge slowly with the cell's size. So a weak binding's sign may differ at a lower coverage. ", "lab_check": "Too few measurements could be compared to pass or fail our migration barriers in conducting compounds. The mean error of r²SCAN was 1.56 eV for 3 loosely measured activation energies of guests in films of TiN (205% of their size, with all of ours too high). Such measurements disagree widely, and a film may have open gaps between its grains.", "clean_boundary": {"method": "r²SCAN", "crystal": "C11b", "disorientation_deg": 60.05, "energy_J_m2": 1.623, "excess_volume_A": 0.39, "work_of_separation_J_m2": 3.45, "roomiest_hole_radius_A": 2.3, "roomiest_hole_radius_in_the_bulk_A": 1.73, "repeat_in_coincidence_cells": 1, "found_by": "A search of 1,605 trials on interatomic potentials, ranked by the learned PET-MAD, varied the grains' slide, the boundary's number of atoms and its repeat, at the crystal's composition. r²SCAN relaxed the lowest candidates, and this is the lowest of those that ended soundly, or the simplest that ties with it."}, "in_the_perfect_crystal": [{"defect": "the Mo vacancy", "searched": {"PET-MAD": {"starts": 284, "forms": 222, "paths": 135}, "r²SCAN": {"forms": 8, "paths": 4, "further_tops_looked_at": 9}}, "forms": [{"form": "A", "emptiest_Mo_site_before_it_was_emptied": {"neighbours_A": {"Si": [2.6, 2.6, 2.6, 2.6, 2.6, 2.6, 2.6, 2.6, 2.62, 2.62], "Mo": [3.2, 3.2, 3.2, 3.2]}, "next_atom_beyond_those_A": 4.14, "Voronoi_volume_A3": 13.3}, "nearest_atom_to_that_site_now_A": 2.54, "over_the_lowest_form_eV": {"r²SCAN": 0.0}}, {"form": "B", "antisites": ["Si on Mo, 2.6 Å from the empty site"], "element_of_the_empty_site": "Si", "emptiest_Si_site_before_it_was_emptied": {"neighbours_A": {"Si": [2.58, 2.63, 2.63, 2.63, 2.63, 3.2, 3.2, 3.2, 3.2], "Mo": [2.6, 2.6, 2.6, 2.6, 2.62]}, "next_atom_beyond_those_A": 4.11, "Voronoi_volume_A3": 13.4}, "nearest_atom_to_that_site_now_A": 2.43, "over_the_lowest_form_eV": {"r²SCAN": 2.74}}, {"form": "C", "antisites": ["Si on Mo, 5.2 Å from the empty site"], "element_of_the_empty_site": "Si", "emptiest_Si_site_before_it_was_emptied": {"neighbours_A": {"Si": [2.58, 2.63, 2.63, 2.63, 2.63, 3.2, 3.2, 3.2, 3.2], "Mo": [2.6, 2.6, 2.6, 2.6, 2.62]}, "next_atom_beyond_those_A": 4.11, "Voronoi_volume_A3": 13.4}, "nearest_atom_to_that_site_now_A": 1.96, "over_the_lowest_form_eV": {"r²SCAN": 2.91}}, {"form": "D", "antisites": ["Si on Mo, 4.1 Å from the empty site"], "element_of_the_empty_site": "Si", "emptiest_Si_site_before_it_was_emptied": {"neighbours_A": {"Si": [2.58, 2.63, 2.63, 2.63, 2.63, 3.2, 3.2, 3.2, 3.2], "Mo": [2.6, 2.6, 2.6, 2.6, 2.62]}, "next_atom_beyond_those_A": 4.11, "Voronoi_volume_A3": 13.4}, "nearest_atom_to_that_site_now_A": 2.43, "over_the_lowest_form_eV": {"r²SCAN": 3.08}}, {"form": "E", "antisites": ["Si on Mo, 5.2 Å from the empty site"], "element_of_the_empty_site": "Si", "emptiest_Si_site_before_it_was_emptied": {"neighbours_A": {"Si": [2.58, 2.63, 2.63, 2.63, 2.63, 3.2, 3.2, 3.2, 3.2], "Mo": [2.6, 2.6, 2.6, 2.6, 2.62]}, "next_atom_beyond_those_A": 4.11, "Voronoi_volume_A3": 13.4}, "nearest_atom_to_that_site_now_A": 2.47, "over_the_lowest_form_eV": {"r²SCAN": 3.1}}, {"form": "F", "antisites": ["Si on Mo, 5.2 Å from the empty site"], "element_of_the_empty_site": "Si", "emptiest_Si_site_before_it_was_emptied": {"neighbours_A": {"Si": [2.58, 2.63, 2.63, 2.63, 2.63, 3.2, 3.2, 3.2, 3.2], "Mo": [2.6, 2.6, 2.6, 2.6, 2.62]}, "next_atom_beyond_those_A": 4.11, "Voronoi_volume_A3": 13.4}, "nearest_atom_to_that_site_now_A": 2.29, "over_the_lowest_form_eV": {"r²SCAN": 3.38}}, {"form": "G", "antisites": ["Si on Mo, 3.2 Å from the empty site"], "atoms_between_sites": ["Mo"], "element_of_the_empty_site": "Mo", "emptiest_Mo_site_before_it_was_emptied": {"neighbours_A": {"Si": [2.6, 2.6, 2.6, 2.6, 2.6, 2.6, 2.6, 2.6, 2.62, 2.62], "Mo": [3.2, 3.2, 3.2, 3.2]}, "next_atom_beyond_those_A": 4.14, "Voronoi_volume_A3": 13.3}, "nearest_atom_to_that_site_now_A": 1.99, "over_the_lowest_form_eV": {"r²SCAN": 4.78}}, {"form": "H", "antisites": ["Si on Mo, 2.6 Å from the empty site", "Si on Mo, 2.6 Å from the empty site"], "atoms_between_sites": ["Mo"], "element_of_the_empty_site": "Si", "emptiest_Si_site_before_it_was_emptied": {"neighbours_A": {"Si": [2.58, 2.63, 2.63, 2.63, 2.63, 3.2, 3.2, 3.2, 3.2], "Mo": [2.6, 2.6, 2.6, 2.6, 2.62]}, "next_atom_beyond_those_A": 4.11, "Voronoi_volume_A3": 13.4}, "nearest_atom_to_that_site_now_A": 2.28, "over_the_lowest_form_eV": {"r²SCAN": 5.22}}], "main_hops": [{"hop": 1, "between_forms": ["H", "G"], "atoms_that_move_A": [["Si", 1.85]], "Si_at_the_top": {"neighbours_A": {"Si": [2.39, 2.46, 2.56, 2.6, 2.83, 2.93, 2.97], "Mo": [2.41, 2.78]}, "next_atom_beyond_those_A": 3.01, "Voronoi_volume_A3": 15.1, "Bader_charge_e": -0.02}, "top": "Its higher end, as no barrier was found between the two.", "top_over_its_two_ends_eV": {"r²SCAN": [0.0, 0.44]}, "top_over_the_lowest_form_eV": {"r²SCAN": 5.22}}, {"hop": 2, "between_forms": ["G", "D"], "atoms_that_move_A": [["Si", 2.34], ["Mo", 2.0]], "Si_at_the_top": {"neighbours_A": {"Mo": [2.56, 2.61, 2.62, 2.63, 2.69], "Si": [2.57, 2.58, 2.6, 2.68, 3.08, 3.1, 3.22, 3.31]}, "next_atom_beyond_those_A": 3.98, "Voronoi_volume_A3": 14.5, "Bader_charge_e": -0.09}, "top_over_its_two_ends_eV": {"r²SCAN": [1.12, 2.83]}, "top_over_the_lowest_form_eV": {"r²SCAN": 5.9}}], "lowest_route_in_any_direction": {"hops_in_a_repeat": 4, "repeat_A": 3.2, "highest_hop": 2, "migration_barrier_eV": {"r²SCAN": 5.9, "PBEsol": 5.62, "RPBE": 5.33}}}], "at_the_boundary": [{"defect": "the Mo vacancy", "searched": {"PET-MAD": {"starts": 787, "forms": 324, "paths": 777}, "r²SCAN": {"forms": 41, "paths": 32, "further_tops_looked_at": 50}}, "forms": [{"form": "A", "emptiest_Mo_site_before_it_was_emptied": {"height_A": 2.2, "neighbours_A": {"Si": [2.44, 2.54, 2.56, 2.59, 2.59, 2.63, 2.64, 2.64, 2.64]}, "next_atom_beyond_those_A": 3.16, "Voronoi_volume_A3": 14.5}, "nearest_atom_to_that_site_now_A": 1.94, "host_atoms_well_off_their_sites": 2, "over_the_lowest_form_eV": {"r²SCAN": 0.0}}, {"form": "B", "emptiest_Mo_site_before_it_was_emptied": {"height_A": 2.2, "neighbours_A": {"Si": [2.44, 2.54, 2.56, 2.59, 2.59, 2.63, 2.64, 2.64, 2.64]}, "next_atom_beyond_those_A": 3.16, "Voronoi_volume_A3": 14.5}, "nearest_atom_to_that_site_now_A": 1.9, "host_atoms_well_off_their_sites": 4, "over_the_lowest_form_eV": {"r²SCAN": 0.2}}, {"form": "C", "emptiest_Mo_site_before_it_was_emptied": {"height_A": 2.2, "neighbours_A": {"Si": [2.44, 2.54, 2.56, 2.59, 2.59, 2.63, 2.64, 2.64, 2.64]}, "next_atom_beyond_those_A": 3.16, "Voronoi_volume_A3": 14.5}, "nearest_atom_to_that_site_now_A": 1.89, "host_atoms_well_off_their_sites": 4, "over_the_lowest_form_eV": {"r²SCAN": 0.23}}, {"form": "D", "emptiest_Mo_site_before_it_was_emptied": {"height_A": 2.2, "neighbours_A": {"Si": [2.44, 2.54, 2.56, 2.59, 2.59, 2.63, 2.64, 2.64, 2.64]}, "next_atom_beyond_those_A": 3.16, "Voronoi_volume_A3": 14.5}, "nearest_atom_to_that_site_now_A": 1.8, "host_atoms_well_off_their_sites": 2, "over_the_lowest_form_eV": {"r²SCAN": 0.25}}, {"form": "E", "emptiest_Mo_site_before_it_was_emptied": {"height_A": 0.0, "neighbours_A": {"Si": [2.59, 2.59, 2.66, 2.66, 2.73, 2.73, 2.73, 2.73, 2.75, 2.75], "Mo": [3.37, 3.37, 3.37, 3.37]}, "next_atom_beyond_those_A": 4.32, "Voronoi_volume_A3": 15.6}, "nearest_atom_to_that_site_now_A": 1.94, "host_atoms_well_off_their_sites": 4, "over_the_lowest_form_eV": {"r²SCAN": 0.43}}, {"form": "F", "emptiest_Mo_site_before_it_was_emptied": {"height_A": 2.2, "neighbours_A": {"Si": [2.44, 2.54, 2.56, 2.59, 2.59, 2.63, 2.64, 2.64, 2.64]}, "next_atom_beyond_those_A": 3.16, "Voronoi_volume_A3": 14.5}, "nearest_atom_to_that_site_now_A": 2.11, "over_the_lowest_form_eV": {"r²SCAN": 0.49}}, {"form": "G", "emptiest_Mo_site_before_it_was_emptied": {"height_A": 0.0, "neighbours_A": {"Si": [2.59, 2.59, 2.66, 2.66, 2.73, 2.73, 2.73, 2.73, 2.75, 2.75], "Mo": [3.37, 3.37, 3.37, 3.37]}, "next_atom_beyond_those_A": 4.32, "Voronoi_volume_A3": 15.6}, "nearest_atom_to_that_site_now_A": 1.96, "host_atoms_well_off_their_sites": 4, "over_the_lowest_form_eV": {"r²SCAN": 0.52}}, {"form": "H", "emptiest_Mo_site_before_it_was_emptied": {"height_A": 0.0, "neighbours_A": {"Si": [2.59, 2.59, 2.66, 2.66, 2.73, 2.73, 2.73, 2.73, 2.75, 2.75], "Mo": [3.37, 3.37, 3.37, 3.37]}, "next_atom_beyond_those_A": 4.32, "Voronoi_volume_A3": 15.6}, "nearest_atom_to_that_site_now_A": 1.96, "host_atoms_well_off_their_sites": 2, "over_the_lowest_form_eV": {"r²SCAN": 0.63}}, {"form": "I", "atoms_between_sites": ["Si", "Si", "Si", "Si", "Si"], "element_of_the_empty_site": "Si", "emptiest_Si_site_before_it_was_emptied": {"height_A": 1.13, "neighbours_A": {"Si": [2.26, 2.43, 2.61, 2.61, 2.98, 2.98], "Mo": [2.44, 2.56, 2.73, 2.73]}, "next_atom_beyond_those_A": 3.59, "Voronoi_volume_A3": 13.9}, "nearest_atom_to_that_site_now_A": 1.86, "host_atoms_well_off_their_sites": 4, "over_the_lowest_form_eV": {"r²SCAN": 1.03}}, {"form": "J", "emptiest_Mo_site_before_it_was_emptied": {"height_A": 0.0, "neighbours_A": {"Si": [2.59, 2.59, 2.66, 2.66, 2.73, 2.73, 2.73, 2.73, 2.75, 2.75], "Mo": [3.37, 3.37, 3.37, 3.37]}, "next_atom_beyond_those_A": 4.32, "Voronoi_volume_A3": 15.6}, "nearest_atom_to_that_site_now_A": 1.86, "host_atoms_well_off_their_sites": 6, "over_the_lowest_form_eV": {"r²SCAN": 1.08}}, {"form": "K", "emptiest_Mo_site_before_it_was_emptied": {"height_A": 2.2, "neighbours_A": {"Si": [2.44, 2.54, 2.56, 2.59, 2.59, 2.63, 2.64, 2.64, 2.64]}, "next_atom_beyond_those_A": 3.16, "Voronoi_volume_A3": 14.5}, "nearest_atom_to_that_site_now_A": 1.75, "host_atoms_well_off_their_sites": 6, "over_the_lowest_form_eV": {"r²SCAN": 1.11}}, {"form": "L", "antisites": ["Mo on Si, 4.5 Å from the empty site", "Si on Mo, 2.4 Å from the empty site"], "atoms_between_sites": ["Si", "Si"], "element_of_the_empty_site": "Si", "emptiest_Si_site_before_it_was_emptied": {"height_A": 1.13, "neighbours_A": {"Si": [2.26, 2.43, 2.61, 2.61, 2.98, 2.98], "Mo": [2.44, 2.56, 2.73, 2.73]}, "next_atom_beyond_those_A": 3.59, "Voronoi_volume_A3": 13.9}, "nearest_atom_to_that_site_now_A": 1.8, "host_atoms_well_off_their_sites": 2, "over_the_lowest_form_eV": {"r²SCAN": 1.3}}, {"form": "M", "antisites": ["Mo on Si, 2.6 Å from the empty site"], "atoms_between_sites": ["Si", "Si"], "element_of_the_empty_site": "Mo", "emptiest_Mo_site_before_it_was_emptied": {"height_A": 2.2, "neighbours_A": {"Si": [2.44, 2.54, 2.56, 2.59, 2.59, 2.63, 2.64, 2.64, 2.64]}, "next_atom_beyond_those_A": 3.16, "Voronoi_volume_A3": 14.5}, "nearest_atom_to_that_site_now_A": 1.81, "host_atoms_well_off_their_sites": 2, "over_the_lowest_form_eV": {"r²SCAN": 1.37}}, {"form": "N", "antisites": ["Mo on Si, 4.5 Å from the empty site"], "atoms_between_sites": ["Si", "Si"], "element_of_the_empty_site": "Si", "emptiest_Si_site_before_it_was_emptied": {"height_A": 1.13, "neighbours_A": {"Si": [2.26, 2.43, 2.61, 2.61, 2.98, 2.98], "Mo": [2.44, 2.56, 2.73, 2.73]}, "next_atom_beyond_those_A": 3.59, "Voronoi_volume_A3": 13.9}, "nearest_atom_to_that_site_now_A": 1.77, "host_atoms_well_off_their_sites": 2, "over_the_lowest_form_eV": {"r²SCAN": 1.38}}, {"form": "O", "antisites": ["Mo on Si, 4.5 Å from the empty site"], "atoms_between_sites": ["Si", "Si", "Si", "Si"], "element_of_the_empty_site": "Si", "emptiest_Si_site_before_it_was_emptied": {"height_A": 1.13, "neighbours_A": {"Si": [2.26, 2.43, 2.61, 2.61, 2.98, 2.98], "Mo": [2.44, 2.56, 2.73, 2.73]}, "next_atom_beyond_those_A": 3.59, "Voronoi_volume_A3": 13.9}, "nearest_atom_to_that_site_now_A": 1.71, "host_atoms_well_off_their_sites": 4, "over_the_lowest_form_eV": {"r²SCAN": 2.11}}, {"form": "P", "emptiest_Mo_site_before_it_was_emptied": {"height_A": 2.2, "neighbours_A": {"Si": [2.44, 2.54, 2.56, 2.59, 2.59, 2.63, 2.64, 2.64, 2.64]}, "next_atom_beyond_those_A": 3.16, "Voronoi_volume_A3": 14.5}, "nearest_atom_to_that_site_now_A": 1.88, "host_atoms_well_off_their_sites": 7, "over_the_lowest_form_eV": {"r²SCAN": 2.59}}], "main_hops": [{"hop": 1, "between_forms": ["I", "B"], "atoms_that_move_A": [["Si", 2.1]], "Si_at_the_top": {"height_A": 0.69, "neighbours_A": {"Si": [2.17, 2.33, 2.67, 2.81, 2.86], "Mo": [2.31, 2.58]}, "next_atom_beyond_those_A": 3.17, "Voronoi_volume_A3": 14.8}, "top_over_its_two_ends_eV": {"r²SCAN": [0.72, 1.55]}, "top_over_the_lowest_form_eV": {"r²SCAN": 1.75}}, {"hop": 2, "between_forms": ["J", "E"], "atoms_that_move_A": [["Si", 1.79], ["Si", 1.45]], "Si_at_the_top": {"height_A": 0.52, "neighbours_A": {"Si": [2.17, 2.28, 2.71, 2.73], "Mo": [2.36, 2.59]}, "next_atom_beyond_those_A": 2.9, "Voronoi_volume_A3": 14.4, "Bader_charge_e": -0.39}, "top_over_its_two_ends_eV": {"r²SCAN": [1.12, 1.77]}, "top_over_the_lowest_form_eV": {"r²SCAN": 2.2}}, {"hop": 3, "between_forms": ["N", "L"], "atoms_that_move_A": [["Si", 2.51]], "Si_at_the_top": {"height_A": 3.42, "neighbours_A": {"Si": [2.14], "Mo": [2.22, 2.37, 2.37]}, "next_atom_beyond_those_A": 2.91, "Voronoi_volume_A3": 15.0}, "top_over_its_two_ends_eV": {"r²SCAN": [1.67, 1.74]}, "top_over_the_lowest_form_eV": {"r²SCAN": 3.05}}, {"hop": 4, "between_forms": ["J", "P"], "atoms_that_move_A": [["Mo", 1.87], ["Si", 1.34], ["Si", 0.96]], "Mo_at_the_top": {"height_A": 1.72, "neighbours_A": {"Si": [2.4, 2.43, 2.45, 2.55, 2.65, 2.73]}, "next_atom_beyond_those_A": 3.11, "Voronoi_volume_A3": 15.7, "Bader_charge_e": 0.19}, "top_over_its_two_ends_eV": {"r²SCAN": [2.21, 0.7]}, "top_over_the_lowest_form_eV": {"r²SCAN": 3.29}}, {"hop": 5, "between_forms": ["O", "N"], "atoms_that_move_A": [["Si", 1.82], ["Si", 1.45]], "Si_at_the_top": {"height_A": 0.58, "neighbours_A": {"Si": [2.17, 2.3], "Mo": [2.36]}, "next_atom_beyond_those_A": 2.6, "Voronoi_volume_A3": 14.8, "Bader_charge_e": -0.54}, "top_over_its_two_ends_eV": {"r²SCAN": [1.23, 1.96]}, "top_over_the_lowest_form_eV": {"r²SCAN": 3.34}}, {"hop": 6, "between_forms": ["P", "I"], "atoms_that_move_A": [["Mo", 2.12], ["Si", 1.23], ["Si", 1.11]], "Mo_at_the_top": {"height_A": 0.75, "neighbours_A": {"Si": [2.42, 2.44, 2.55, 2.56, 2.59, 2.81, 2.86]}, "next_atom_beyond_those_A": 3.13, "Voronoi_volume_A3": 16.3, "Bader_charge_e": 0.29}, "top_over_its_two_ends_eV": {"r²SCAN": [1.01, 2.56]}, "top_over_the_lowest_form_eV": {"r²SCAN": 3.59}}, {"hop": 7, "between_forms": ["M", "B"], "atoms_that_move_A": [["Mo", 2.17], ["Si", 1.29], ["Si", 1.17], ["Si", 0.87]], "Mo_at_the_top": {"height_A": 1.24, "neighbours_A": {"Si": [2.42, 2.51, 2.55, 2.58, 2.68, 2.97], "Mo": [2.7, 2.88]}, "next_atom_beyond_those_A": 3.11, "Voronoi_volume_A3": 15.8, "Bader_charge_e": 0.3}, "top_over_its_two_ends_eV": {"r²SCAN": [2.24, 3.41]}, "top_over_the_lowest_form_eV": {"r²SCAN": 3.61}}, {"hop": 8, "between_forms": ["K", "O"], "atoms_that_move_A": [["Mo", 2.23], ["Si", 1.4], ["Si", 1.32], ["Si", 0.89]], "Mo_at_the_top": {"height_A": 1.88, "neighbours_A": {"Si": [2.34, 2.43, 2.47, 2.55, 2.6, 2.7, 2.85], "Mo": [2.84]}, "next_atom_beyond_those_A": 2.99, "Voronoi_volume_A3": 14.7, "Bader_charge_e": 0.13}, "top_over_its_two_ends_eV": {"r²SCAN": [2.77, 1.76]}, "top_over_the_lowest_form_eV": {"r²SCAN": 3.88}}], "lowest_route_along_[1-10]": {"hops_in_a_repeat": 10, "repeat_A": {"[1-10]": 4.53, "[11-1]": 0.0}, "highest_hop": 6, "migration_barrier_eV": {"r²SCAN": 3.59, "PBEsol": 3.35, "RPBE": 3.23}}, "lowest_route_along_[11-1]": {"hops_in_a_repeat": 12, "repeat_A": {"[1-10]": 0.0, "[11-1]": 4.52}, "highest_hop": 8, "migration_barrier_eV": {"r²SCAN": 3.88, "PBEsol": 3.58, "RPBE": 3.44}}}], "result": {"in the perfect crystal": {"migration_barrier_eV": {"r²SCAN": 5.9, "PBEsol": 5.62, "RPBE": 5.33}}, "along [1-10]": {"migration_barrier_eV": {"r²SCAN": 3.59, "PBEsol": 3.35, "RPBE": 3.23}}, "along [11-1]": {"migration_barrier_eV": {"r²SCAN": 3.88, "PBEsol": 3.58, "RPBE": 3.44}}, "segregation_energy_eV_negative_if_bound": {"r²SCAN": -0.91, "PBEsol": -1.01, "RPBE": -0.87}, "easiest_top_over_the_lowest_state_in_the_perfect_crystal_eV": {"r²SCAN": 2.69, "PBEsol": 2.34, "RPBE": 2.36}, "easiest_direction_less_the_perfect_crystal_eV": {"r²SCAN": -2.31, "PBEsol": -2.28, "RPBE": -2.1}, "agreement": "The methods agree on the sign. In r²SCAN, PBEsol and RPBE the migration barrier is lower along the boundary. They span 0.21 eV, or 9% of the largest.", "with_the_segregation_energy_counted": {"about": "That difference plus the segregation energy is the change in the activation energy of the flux that this defect carries, while it's dilute and in equilibrium with the perfect crystal. A strongly bound one soon fills its sites, and then gains less. Another defect may carry more.", "easiest_direction_less_the_perfect_crystal_eV": {"r²SCAN": -3.22, "PBEsol": -3.29, "RPBE": -2.97}, "agreement": "The methods agree on the sign. In r²SCAN, PBEsol and RPBE that flux has a lower activation energy along the boundary. They span 0.32 eV, or 10% of the largest."}, "log10_rates": {"about": "The common logarithm of (kT/h) exp(−E/kT), per second, with that migration barrier as E. The prefactor is assumed, and entropies and correlation are left out, so it may be off by a few powers of ten. It's for a defect that is already there.", "at_100_C": {"easiest direction": {"r²SCAN": -35.6, "PBEsol": -32.4, "RPBE": -30.7, "spread": 4.9}, "perfect crystal": {"r²SCAN": -66.8, "PBEsol": -63.0, "RPBE": -59.1, "spread": 7.7}}, "at_400_C": {"easiest direction": {"r²SCAN": -13.7, "PBEsol": -11.9, "RPBE": -11.0, "spread": 2.7}, "perfect crystal": {"r²SCAN": -31.0, "PBEsol": -28.9, "RPBE": -26.8, "spread": 4.2}}}}, "structures": {"of": "the Mo vacancy, at the boundary, relaxed in r²SCAN", "cell_A": [[9.056, 0.0, 0.0], [4.528, 9.0347, 0.0], [0.0, 0.0, 28.2001]], "boundary_at_z_A": 14.1, "symbols": "Si Si Si Si Si Si Si Si Si Si Si Si Si Si Si Si Mo Mo Mo Mo Si Si Si Si Si Si Si Si Si Si Si Si Si Si Si Si Si Si Si Si Si Si Si Si Si Si Si Si Si Si Si Si Si Si Si Si Si Si Si Si Si Si Si Si Si Si Si Si Si Si Si Si Si Si Si Si Si Si Si Si Si Si Si Si Si Si Si Si Si Si Si Si Si Si Si Si Si Si Si Si Si Si Si Si Si Si Si Si Si Si Si Si Si Si Si Si Mo Mo Mo Mo Mo Mo Mo Mo Mo Mo Mo Mo Mo Mo Mo Mo Mo Mo Mo Mo Mo Mo Mo Mo Mo Mo Mo Mo Mo Mo Mo Mo Mo Mo Mo Mo Mo Mo Mo Mo Mo Mo Mo Mo Mo Mo Mo Mo Mo Mo Mo", "lowest_form_A": [[3.4, 4.01, 1.13], [1.13, 2.73, 1.34], [1.13, 2.73, 26.86], [3.4, 4.01, 27.07], [7.92, 4.01, 1.13], [5.66, 2.73, 1.34], [5.66, 2.73, 26.86], [7.92, 4.01, 27.07], [7.92, 8.53, 1.13], [5.66, 7.25, 1.34], [5.66, 7.25, 26.86], [7.92, 8.53, 27.07], [12.45, 8.53, 1.13], [10.19, 7.25, 1.34], [10.19, 7.25, 26.86], [12.45, 8.53, 27.07], [1.13, 0.52, 0.0], [5.66, 0.52, 0.0], [5.66, 5.03, 0.0], [10.19, 5.03, 0.0], [1.13, 0.56, 2.76], [3.4, 3.96, 3.57], [3.4, 1.7, 4.76], [1.13, 0.56, 5.44], [1.13, 2.84, 6.74], [3.39, 1.69, 7.42], [3.4, 3.98, 8.71], [1.13, 2.78, 9.41], [1.13, 2.42, 13.79], [3.39, 3.94, 11.37], [3.45, 1.71, 12.73], [1.13, -3.99, 12.99], [1.13, 0.04, 14.09], [3.38, 1.7, 15.48], [3.41, 3.94, 16.84], [1.13, 0.58, 17.45], [1.13, 2.79, 18.83], [3.4, 3.96, 19.48], [3.39, 1.68, 20.78], [1.13, 2.83, 21.47], [1.13, 0.55, 22.75], [3.4, 1.7, 23.44], [3.4, 3.95, 24.63], [1.13, 0.56, 25.44], [5.66, 0.56, 2.76], [7.92, 3.96, 3.57], [7.92, 1.71, 4.76], [5.66, 0.56, 5.43], [5.66, 2.85, 6.73], [7.93, 1.69, 7.42], [7.92, 3.98, 8.71], [5.66, 2.85, 9.4], [5.66, 0.56, 10.58], [7.93, 3.94, 11.37], [7.87, 1.71, 12.73], [5.66, 0.48, 12.98], [5.66, 0.49, 15.25], [7.94, 1.7, 15.48], [7.91, 3.94, 16.84], [5.66, 0.55, 17.65], [5.66, 2.82, 18.82], [7.92, 3.96, 19.48], [7.92, 1.68, 20.78], [5.66, 2.83, 21.48], [5.66, 0.55, 22.77], [7.92, 1.7, 23.44], [7.92, 3.95, 24.63], [5.66, 0.56, 25.44], [5.66, 5.08, 2.76], [7.92, 8.48, 3.57], [7.92, 6.22, 4.76], [5.66, 5.08, 5.43], [5.66, 7.36, 6.73], [7.92, 6.21, 7.42], [7.91, 8.49, 8.73], [5.66, 9.63, 10.67], [5.66, 7.37, 9.41], [7.88, 8.49, 11.43], [7.96, 6.27, 12.77], [5.66, 5.12, 10.59], [5.66, 5.0, 15.22], [7.94, 6.28, 15.43], [7.9, 8.47, 16.79], [5.66, 5.1, 17.62], [5.66, 7.36, 18.78], [7.92, 8.48, 19.47], [7.92, 6.2, 20.78], [5.66, 7.35, 21.47], [5.66, 5.07, 22.77], [7.92, 6.22, 23.44], [7.92, 8.47, 24.63], [5.66, 5.08, 25.44], [10.19, 5.08, 2.76], [12.45, 8.48, 3.57], [12.45, 6.22, 4.76], [10.19, 5.07, 5.43], [10.19, 7.36, 6.72], [12.46, 6.21, 7.42], [12.46, 8.49, 8.73], [10.19, 7.35, 9.38], [10.19, 5.14, 10.54], [12.49, 8.49, 11.43], [12.42, 6.27, 12.77], [10.19, 4.82, 12.83], [10.19, 5.07, 15.14], [12.44, 6.28, 15.43], [12.48, 8.47, 16.79], [10.19, 5.07, 17.61], [10.19, 7.32, 18.83], [12.46, 8.48, 19.47], [12.45, 6.2, 20.78], [10.19, 7.35, 21.48], [10.19, 5.07, 22.77], [12.45, 6.22, 23.44], [12.45, 8.47, 24.63], [10.19, 5.08, 25.44], [3.4, 1.69, 2.21], [1.13, 2.82, 4.11], [3.39, 3.96, 6.11], [1.13, 0.57, 8.06], [3.37, 1.72, 10.06], [3.32, 3.94, 14.08], [1.13, 2.87, 16.21], [3.39, 1.69, 18.16], [1.13, 0.56, 20.14], [3.4, 3.95, 22.09], [1.13, 2.82, 24.09], [3.4, 1.69, 25.99], [7.92, 1.69, 2.21], [5.66, 2.82, 4.11], [7.92, 3.96, 6.11], [5.66, 0.59, 8.06], [7.94, 1.72, 10.06], [5.66, 2.83, 11.92], [8.0, 3.94, 14.08], [5.66, 2.81, 16.29], [7.93, 1.69, 18.16], [5.66, 0.56, 20.17], [7.92, 3.95, 22.09], [5.66, 2.82, 24.1], [7.92, 1.69, 25.99], [7.92, 6.21, 2.21], [5.66, 7.34, 4.11], [7.93, 8.48, 6.12], [5.66, 5.1, 8.04], [7.93, 6.21, 10.03], [1.13, -1.68, 11.96], [8.06, 8.45, 14.1], [5.66, 7.33, 16.23], [7.93, 6.21, 18.16], [5.66, 5.08, 20.16], [7.92, 8.47, 22.09], [5.66, 7.34, 24.09], [7.92, 6.21, 25.99], [12.45, 6.21, 2.21], [10.19, 7.34, 4.11], [12.44, 8.48, 6.12], [10.19, 5.08, 8.06], [12.45, 6.21, 10.03], [10.19, 7.32, 11.91], [12.31, 8.45, 14.1], [10.19, 7.32, 16.29], [12.45, 6.21, 18.16], [10.19, 5.08, 20.16], [12.45, 8.47, 22.09], [10.19, 7.34, 24.1], [12.45, 6.21, 25.99]], "top_of_the_easiest_route_A": [[3.4, 4.01, 1.13], [1.13, 2.73, 1.34], [1.13, 2.73, 26.86], [3.4, 4.01, 27.07], [7.92, 4.01, 1.13], [5.66, 2.73, 1.34], [5.66, 2.73, 26.86], [7.92, 4.01, 27.07], [7.92, 8.53, 1.13], [5.66, 7.25, 1.34], [5.66, 7.25, 26.86], [7.92, 8.53, 27.07], [12.45, 8.53, 1.13], [10.19, 7.25, 1.34], [10.19, 7.25, 26.86], [12.45, 8.53, 27.07], [1.13, 0.52, 0.0], [5.66, 0.52, 0.0], [5.66, 5.03, 0.0], [10.19, 5.03, 0.0], [1.12, 0.56, 2.76], [3.38, 3.96, 3.57], [3.37, 1.7, 4.76], [1.1, 0.56, 5.43], [1.1, 2.85, 6.72], [3.36, 1.7, 7.41], [3.35, 3.98, 8.72], [1.08, 2.86, 9.36], [1.09, 0.58, 10.55], [3.26, 4.0, 11.29], [3.42, 1.94, 12.69], [1.17, 0.52, 12.94], [1.17, 0.52, 15.23], [3.49, 1.72, 15.5], [3.42, 3.94, 16.81], [1.19, 0.58, 17.64], [1.19, 2.84, 18.83], [3.43, 3.97, 19.47], [3.44, 1.68, 20.78], [1.17, 2.84, 21.48], [1.16, 0.55, 22.77], [3.42, 1.7, 23.44], [3.42, 3.96, 24.63], [1.15, 0.56, 25.44], [5.64, 0.56, 2.76], [7.9, 3.96, 3.57], [7.9, 1.71, 4.76], [5.63, 0.56, 5.44], [5.63, 2.84, 6.75], [7.88, 1.7, 7.42], [7.88, 3.98, 8.74], [5.61, 2.79, 9.43], [5.6, 0.61, 10.66], [7.89, 3.96, 11.44], [8.0, 1.67, 12.67], [5.92, 2.25, 13.75], [5.67, -0.04, 14.06], [7.98, 1.68, 15.49], [8.07, 3.95, 16.82], [5.71, 0.58, 17.46], [5.7, 2.79, 18.82], [7.97, 3.97, 19.47], [7.96, 1.68, 20.78], [5.69, 2.83, 21.47], [5.69, 0.55, 22.75], [7.95, 1.7, 23.44], [7.94, 3.96, 24.63], [5.68, 0.56, 25.44], [5.64, 5.08, 2.76], [7.9, 8.48, 3.57], [7.9, 6.22, 4.76], [5.63, 5.07, 5.45], [5.62, 7.36, 6.72], [7.89, 6.2, 7.43], [7.89, 8.49, 8.73], [5.61, 7.31, 9.32], [5.6, 5.06, 10.75], [7.91, 8.51, 11.4], [7.88, 6.18, 12.71], [5.34, 6.75, 14.05], [6.07, 5.03, 15.31], [8.1, 6.27, 15.49], [8.0, 8.49, 16.8], [5.69, 5.07, 17.65], [5.71, 7.32, 18.88], [7.98, 8.49, 19.48], [7.97, 6.2, 20.78], [5.69, 7.35, 21.49], [5.69, 5.07, 22.77], [7.95, 6.22, 23.44], [7.95, 8.47, 24.63], [5.68, 5.08, 25.44], [10.17, 5.08, 2.76], [12.43, 8.48, 3.57], [12.43, 6.22, 4.76], [10.16, 5.08, 5.45], [10.15, 7.36, 6.74], [12.4, 6.21, 7.41], [12.39, 8.5, 8.72], [10.14, 7.34, 9.42], [10.11, 5.12, 10.75], [12.37, 8.5, 11.36], [12.35, 6.25, 12.57], [10.04, 5.76, 14.04], [1.85, 3.6, 14.05], [12.4, 6.15, 15.47], [12.48, 8.47, 16.81], [10.24, 5.12, 17.43], [10.24, 7.33, 18.77], [12.48, 8.48, 19.47], [12.48, 6.2, 20.78], [10.22, 7.35, 21.46], [10.22, 5.07, 22.75], [12.48, 6.22, 23.44], [12.47, 8.47, 24.63], [10.2, 5.08, 25.44], [3.38, 1.69, 2.21], [1.11, 2.83, 4.11], [3.37, 3.96, 6.11], [1.1, 0.58, 8.05], [3.36, 1.71, 10.04], [1.04, 2.76, 11.86], [1.18, 2.75, 16.3], [3.46, 1.7, 18.17], [1.17, 0.56, 20.16], [3.43, 3.95, 22.08], [1.15, 2.82, 24.09], [3.41, 1.69, 25.98], [7.91, 1.69, 2.21], [5.64, 2.82, 4.11], [7.89, 3.96, 6.12], [5.61, 0.57, 8.05], [7.84, 1.71, 10.05], [4.8, 4.35, 13.35], [7.96, 3.92, 14.12], [5.71, 2.86, 16.18], [7.95, 1.7, 18.14], [5.7, 0.56, 20.13], [7.96, 3.95, 22.08], [5.68, 2.82, 24.09], [7.94, 1.69, 25.98], [7.91, 6.21, 2.21], [5.64, 7.34, 4.11], [7.88, 8.48, 6.12], [5.62, 5.07, 8.1], [7.86, 6.22, 10.07], [5.6, 7.36, 11.86], [7.78, 8.48, 14.09], [5.74, 7.34, 16.31], [7.98, 6.22, 18.16], [5.7, 5.08, 20.16], [7.96, 8.47, 22.08], [5.68, 7.34, 24.09], [7.94, 6.21, 25.99], [12.44, 6.21, 2.21], [10.16, 7.34, 4.11], [12.42, 8.48, 6.11], [10.14, 5.1, 8.06], [12.4, 6.25, 9.98], [10.15, 7.38, 12.01], [12.62, 8.43, 14.11], [10.26, 7.36, 16.16], [12.51, 6.21, 18.14], [10.23, 5.08, 20.13], [12.48, 8.47, 22.08], [10.21, 7.34, 24.08], [12.47, 6.21, 25.99]]}, "run_times": ["search for forms and paths on the learned potential PET-MAD, 2 runs (167 atoms): 58 to 13,732 s each on 16 vCPUs (AMD EPYC).", "r²SCAN relaxations of forms, paths and saddles in the DFT code, 85 runs (80 to 167 atoms): 138 to 7,373 s each on 8 vCPUs (AMD EPYC, AMD EPYC 9755, Intel Xeon).", "search for forms and paths on the learned potential PET-MAD, 33 runs (80 to 167 atoms): 4 to 4,284 s each on 8 vCPUs (AMD EPYC, Intel Xeon).", "r²SCAN relaxations of forms, paths and saddles in the DFT code, 37 runs (167 atoms): 10 to 97 s each on one H100.", "force constants on the learned potential PET-MAD, from which DFT's optimiser starts, 19 runs (167 atoms): 38 to 88 s each on 8 vCPUs (AMD EPYC, AMD EPYC 9755, Intel Xeon).", "r²SCAN single point, with a search for lower electronic states, in the DFT code, 26 runs (167 to 432 atoms): 38 to 71 s each on one H100.", "PBEsol stresses of the perfect crystal, for its lattice, in the DFT code (3 atoms): 20 s on 16 vCPUs (AMD EPYC).", "PBEsol single point, with a search for lower electronic states, in the DFT code, 5 runs (167 to 432 atoms): 19 to 35 s each on one H100.", "RPBE stresses of the perfect crystal, for its lattice, in the DFT code (3 atoms): 19 s on 16 vCPUs (AMD EPYC).", "RPBE single point, with a search for lower electronic states, in the DFT code, 5 runs (167 to 432 atoms): 18 to 32 s each on one H100.", "r²SCAN single point, with a search for lower electronic states, in the DFT code (168 atoms): 41 s on one H200.", "PBEsol single point, with a search for lower electronic states, in the DFT code (168 atoms): 19 s on one H200.", "RPBE single point, with a search for lower electronic states, in the DFT code (168 atoms): 21 s on one H200.", "r²SCAN single point, with a search for lower electronic states, in the DFT code, 11 runs (80 to 81 atoms): 213 to 501 s each on 8 vCPUs (AMD EPYC).", "PBEsol single point, with a search for lower electronic states, in the DFT code, 4 runs (80 to 81 atoms): 78 to 147 s each on 8 vCPUs (AMD EPYC, Intel Xeon).", "RPBE single point, with a search for lower electronic states, in the DFT code, 4 runs (80 to 81 atoms): 91 to 142 s each on 8 vCPUs (AMD EPYC).", "r²SCAN relaxation (80 atoms): 47 s on 8 vCPUs (AMD EPYC).", "rev-vdW-DF2 stresses of the perfect crystal, for its lattice, in the DFT code (3 atoms): 36 s on 16 vCPUs (Intel Xeon).", "rev-vdW-DF2 single point, with a search for lower electronic states, in the DFT code, 2 runs (80 to 81 atoms): 110 to 112 s each on 8 vCPUs (AMD EPYC).", "r²SCAN relaxation (431 atoms): 21 s on one H100.", "rev-vdW-DF2 single point, with a search for lower electronic states, in the DFT code, 2 runs (431 to 432 atoms): 30 to 34 s each on one H100."]}